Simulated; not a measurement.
{"material": "Pm-3m SrZrO₃(100) on P2₁/c Ag₂SiS₃(001)", "family": "junctions of semiconductors and insulators", "design": {"substrate": "Ag2SiS3", "film": "SrZrO3 Pm-3m", "fit": 1}, "method": "One abrupt interface between two stoichiometric slabs in vacuum, at 0 K, with the film strained to the substrate. Indices are on the axes of each space group's standard setting. Each crystal was relaxed beforehand in r²SCAN+rVV10 in VASP. The learned potential PET-MAD ranked its faces and endings, and with D3 chose the arrangement, and but for magnetic metals and some other magnets set the film's thinning and inner displacements and each slab's far face, which DFT holds as they are. r²SCAN+rVV10 in our DFT code (PAW, 480 eV, dipole correction) relaxed up to 6 Å on each side of the interface, and the same atoms of each slab alone, for up to three pairs of endings. The values are those of the pair with the highest work of separation less the cost of its two cuts, which is the potential's less what the bare slabs gain in DFT. Band edges are those of the unstrained bulk crystals in HSE06, plus any spin–orbit shift from r²SCAN in VASP, lined up by the atoms' potentials in each slab's middle, and followed to the interface along any field there.", "check_against_measurements": {"summary": "The valence offsets were compared with published measurements on 103 pairs, whatever face was measured, and the conduction offsets on 40, many of them derived from measured gaps. They were 0.91 and 0.93 eV off (root mean square). Half of the valence offsets were within 0.38 eV, but 19 missed by over 1 eV, and the worst by 3.9 eV. Sorted afterwards, those with a face that is said to be made neutral by a partly filled plane, or with a warning of a field, did no better than predicting no change, and those with a gap of over 6 eV were about 1.2 eV off. The work and the dipole are unchecked. About a fifth of the library was added after this comparison: most of its magnets, ordered alloys and semimetals, every crystal of over 24 atoms, and those with Pr, Nd or a noble gas.", "properties": {"valence offset": {"bar": "missed, with a mean error in a change of 0.92 eV, against a bar of 0.35 and 1.76 for predicting no change", "least_change_taken_as_resolved": "0.95 eV"}, "conduction offset": {"bar": "missed, with a mean error in a change of 0.70 eV, against a bar of 0.35 and 1.42 for predicting no change", "least_change_taken_as_resolved": "0.95 eV"}}}, "warnings": ["Nothing tests how far the two crystals would react in time, or whether this interface could be grown. Other faces, endings or oxygen contents can give very different values."], "caution": "Some of these results are doubtful; see the notes after them.", "substrate": {"formula": "Ag2SiS3", "space_group": "P2_1/c", "lattice_lengths_A": [6.587, 6.612, 13.043], "face": "(001)", "cells_in_the_ending": 1, "outer_planes_before_relaxing": "Ag, S₂ at 1.2 Å, Ag at 1.7 Å, Si₂S at 2.8 Å (the cut goes through a plane of Ag₂, and leaves it partly filled, with Ag)", "on_the_relaxed_bare_face": "each element's outermost atom lies at a depth of 0.0 Å for Ag, 0.1 Å for S and 2.0 Å for Si", "hse06_gap_eV": 2.51, "r2scan_rvv10_gap_without_spin_orbit_coupling_eV": 1.82, "spin_orbit_coupling_included": true, "bare_ionisation_energy_eV": 6.13, "bare_electron_affinity_eV": 3.62}, "film": {"formula": "SrZrO3", "space_group": "Pm-3m", "lattice_lengths_A": [4.14, 4.14, 4.14], "face": "(100)", "cells_in_the_ending": 1, "outer_planes_before_relaxing": "SrO, ZrO₂ at 2.1 Å", "on_the_relaxed_bare_face": "each element's outermost atom lies at a depth of 0.0 Å for O, 0.2 Å for Sr and 1.9 Å for Zr", "note": "The lattice lengths are the unstrained crystal's, and the bare levels the strained film's.", "hse06_gap_eV": 4.85, "r2scan_rvv10_gap_without_spin_orbit_coupling_eV": 3.9, "spin_orbit_coupling_included": true, "bare_ionisation_energy_eV": 5.32, "bare_electron_affinity_eV": 0.47}, "fit": "5 cells of SrZrO₃(100) on 2 of Ag₂SiS₃(001), with [012] along [110], in 87.1 Å² and 221 atoms; the film is strained by +1.0% and +0.6% in the plane and −0.1% along its normal", "values": {"valence_offset_eV": -0.72, "conduction_offset_eV": 1.62, "work_of_separation_J_per_m2": 0.67, "shortest_distance_across_A": 2.17, "interface_dipole_eV": -1.53, "alignment": "straddling (type I), with the lower conduction edge in Ag₂SiS₃ and the higher valence edge in Ag₂SiS₃"}, "standard_errors": {"interface_dipole_eV": 0.01}, "definitions": {"valence_offset_eV": "The film's valence edge less the substrate's.", "conduction_offset_eV": "The film's conduction edge less the substrate's.", "work_of_separation_J_per_m2": "The energy to part the interface into two relaxed slabs, with the film still strained.", "shortest_distance_across_A": "The shortest distance between an atom of the substrate and one of the film.", "interface_dipole_eV": "How far joining raises the film's levels against the substrate's, from where a common vacuum level puts them.", "standard_errors": "Rough allowances for tied endings, a field in a slab, charge in r²SCAN's bands or a semimetal's gap on the k-mesh. They aren't statistical, and leave out the method's own error."}, "search": ["the learned potential PET-MAD, with D3's dispersion, relaxed 64 placings of 4 pairs of endings, and has a work of separation of 0.74 J/m² for this one", "Ag₂SiS₃ ends, before relaxing and in one cell of its face, in Ag, S₂ at 1.2 Å, Ag at 1.7 Å, Si₂S at 2.8 Å (the cut goes through a plane of Ag₂, and leaves it partly filled, with Ag)", "SrZrO₃ ends, before relaxing and in one cell of its face, in SrO, ZrO₂ at 2.1 Å"], "other_endings": ["in the same DFT with Ag₂SiS₃ ending in Ag, S₂ at 1.1 Å, Ag at 1.6 Å, Si₂S at 2.8 Å (the cut goes through a plane of Ag₂, and leaves it partly filled, with Ag), which ranks 0.00 J/m² behind: valence offset −0.73 eV, conduction offset +1.61 eV, dipole −1.55 eV and work of separation 0.67 J/m², with a bare ionisation energy of 6.14 eV for Ag₂SiS₃ and O–Ag nearest across (its joined cell's furthest atom, of Ag, moved 1.33 Å; less sure, for a rearranged joined cell)", "in the same DFT with SrZrO₃ ending in ZrO₂, SrO at 2.1 Å, which ranks 0.03 J/m² behind: valence offset −1.04 eV, conduction offset +1.30 eV, dipole −1.01 eV and work of separation 0.66 J/m², with a bare ionisation energy of 6.16 eV for SrZrO₃ and O–Ag nearest across (its joined cell's furthest atom, of Ag, moved 1.26 Å; less sure, for a rearranged joined cell)", "another pair of endings ties with the first, in this ranking or in the potential's alone, so its values could have come first"], "bonding": "shortest distance across 2.17 Å (O–Ag, the film's atom first); contacts within 1.17 times their covalent radii and 0.7 Å of both atoms' shortest: O–Ag 3.4 per nm² at 2.17–2.34 Å, Sr–S 5.7 per nm² at 3.03–3.36 Å, Sr–Ag 1.1 per nm² at 3.83 Å", "structure": {"cell_A": [[6.587, 6.612, 0.0], [-6.587, 6.612, 0.0], [0.0, 0.0, 56.0]], "symbols": "Ag S S Ag S Si Si S Ag S S Ag Ag S S Ag S Si Si S Ag S S Ag Ag S S Ag S Si Si S Ag S S Ag Ag S S Ag S Si Si S Ag S S Ag Ag S S Ag S Si Si S Ag S S Ag Ag S S Ag S Si Si S Ag S S Ag Ag S S Ag S Si Si S Ag S S Ag Ag S S Ag S Si Si S Ag S S Ag Zr O O Sr O Zr O O Sr O Zr O O Sr O Zr O O Sr O Zr O O Sr O Zr O O Sr O Zr O O Sr O Zr O O Sr O Zr O O Sr O Zr O O Sr O Zr O O Sr O Zr O O Sr O Zr O O Sr O Zr O O Sr O Zr O O Sr O Zr O O Sr O Zr O O Sr O Zr O O Sr O Zr O O Sr O Zr O O Sr O Zr O O Sr O Zr O O Sr O Zr O O Sr O Zr O O Sr O Zr O O Sr O", "substrate_atoms": 96, "positions_from_the_learned_potential_A": [[1.05, 6.54, 7.04], [-0.57, 8.28, 7.12], [2.57, 4.67, 7.26], [0.33, 3.82, 8.05], [-3.5, 7.78, 8.82], [-1.34, 7.65, 8.96], [3.2, 5.61, 9.03], [5.35, 5.49, 9.27], [1.73, 2.57, 10.41], [-0.69, 8.62, 10.71], [2.25, 4.99, 10.8], [-2.39, 10.14, 11.9], [-5.78, 6.83, 11.93], [-3.85, 8.29, 13.03], [-0.91, 11.93, 13.08], [3.27, 5.88, 13.56], [-0.4, 8.79, 14.52], [1.76, 2.28, 14.78], [-0.29, 10.94, 14.82], [1.87, 4.44, 15.08], [-1.81, 7.34, 16.04], [-4.22, 7.91, 16.52], [-1.28, 11.55, 16.57], [0.66, 6.39, 17.67], [-2.73, 9.69, 17.7], [-0.8, 8.24, 18.79], [2.14, 4.6, 18.84], [-0.27, 10.65, 19.32], [-3.94, 7.74, 20.29], [-1.78, 7.64, 20.54], [2.76, 5.59, 20.58], [4.92, 5.48, 20.84], [1.24, 2.57, 21.8], [-1.17, 8.62, 22.28], [1.77, 4.98, 22.33], [-2.88, 10.14, 23.43], [-6.27, 6.83, 23.46], [-4.25, 8.21, 24.48], [-1.26, 11.74, 24.82], [2.94, 6.0, 24.71], [-0.74, 8.62, 26.63], [1.22, 2.33, 26.07], [-0.74, 10.78, 26.64], [1.41, 4.51, 26.29], [-2.65, 7.28, 28.22], [-5.01, 7.89, 27.83], [4.79, 4.84, 28.31], [2.63, 3.64, 28.52], [-5.54, 6.54, 7.04], [-0.57, 1.67, 7.12], [-4.02, 4.67, 7.26], [0.33, 10.43, 8.05], [3.08, 7.78, 8.82], [5.25, 7.65, 8.96], [-3.39, 5.61, 9.03], [-1.24, 5.49, 9.27], [1.73, 9.19, 10.41], [-0.69, 2.0, 10.71], [-4.34, 4.99, 10.8], [-2.39, 3.53, 11.9], [0.81, 6.83, 11.93], [2.74, 8.29, 13.03], [-0.91, 5.32, 13.08], [-3.32, 5.88, 13.56], [-0.4, 2.18, 14.52], [1.76, 8.89, 14.78], [-0.29, 4.33, 14.82], [1.87, 11.05, 15.08], [4.78, 7.34, 16.04], [2.37, 7.91, 16.52], [-1.28, 4.94, 16.57], [-5.93, 6.39, 17.67], [-2.73, 3.08, 17.7], [-0.8, 1.63, 18.79], [-4.45, 4.6, 18.84], [-0.27, 4.04, 19.32], [2.65, 7.74, 20.29], [4.81, 7.64, 20.54], [-3.83, 5.59, 20.58], [-1.67, 5.48, 20.84], [1.24, 9.19, 21.8], [-1.17, 2.01, 22.28], [-4.81, 4.98, 22.33], [-2.88, 3.53, 23.43], [0.32, 6.83, 23.46], [2.17, 8.38, 24.69], [-1.53, 5.49, 24.58], [-3.94, 5.8, 25.3], [-0.92, 2.33, 25.76], [1.43, 8.86, 26.6], [-0.77, 4.47, 26.2], [1.42, 11.02, 26.98], [4.47, 7.02, 26.95], [2.4, 7.91, 28.2], [-1.54, 5.03, 28.06], [-2.2, 2.72, 28.71], [-2.9, 6.77, 48.96], [-3.56, 8.75, 48.93], [-0.93, 7.43, 48.95], [-1.57, 9.42, 47.14], [-2.91, 6.77, 47.01], [-2.9, 6.77, 44.93], [-3.57, 8.75, 44.93], [-0.93, 7.43, 44.93], [-1.58, 9.42, 42.89], [-2.9, 6.77, 42.89], [-2.9, 6.77, 40.82], [-3.56, 8.76, 40.82], [-0.93, 7.43, 40.82], [-1.58, 9.42, 38.76], [-2.9, 6.77, 38.76], [-2.9, 6.77, 36.69], [-3.56, 8.76, 36.69], [-0.93, 7.43, 36.69], [-1.56, 9.49, 34.67], [-2.86, 6.46, 34.67], [-2.84, 6.8, 32.6], [-3.6, 8.75, 32.92], [-0.93, 7.48, 33.0], [-1.49, 9.3, 30.72], [-2.93, 7.21, 30.59], [-0.26, 12.06, 48.96], [5.66, 7.43, 48.93], [-4.88, 6.11, 48.95], [1.06, 1.48, 47.14], [-0.27, 12.06, 47.01], [-0.26, 12.06, 44.93], [5.65, 7.43, 44.93], [-4.88, 6.11, 44.93], [1.05, 1.48, 42.89], [-0.27, 12.06, 42.89], [-0.27, 12.06, 40.82], [5.66, 7.43, 40.82], [-4.88, 6.11, 40.82], [1.05, 1.48, 38.76], [-0.27, 12.06, 38.76], [-0.27, 12.06, 36.69], [5.66, 7.43, 36.69], [-4.88, 6.11, 36.69], [1.1, 1.44, 34.57], [-0.28, 11.81, 34.66], [-0.26, 12.08, 32.58], [5.52, 7.38, 32.95], [-4.83, 6.11, 32.78], [1.12, 1.47, 30.76], [0.08, 12.41, 30.64], [-1.58, 2.81, 48.96], [-2.25, 4.78, 48.93], [0.39, 3.46, 48.95], [-0.25, 5.45, 47.14], [-1.59, 2.8, 47.01], [-1.58, 2.81, 44.93], [-2.25, 4.79, 44.93], [0.39, 3.46, 44.93], [-0.27, 5.45, 42.89], [-1.58, 2.81, 42.89], [-1.58, 2.81, 40.82], [-2.24, 4.79, 40.82], [0.39, 3.47, 40.82], [-0.27, 5.45, 38.76], [-1.58, 2.81, 38.76], [-1.58, 2.81, 36.69], [-2.24, 4.79, 36.69], [0.39, 3.47, 36.69], [-0.35, 5.49, 34.7], [-1.9, 2.96, 34.61], [-1.59, 2.83, 32.55], [-2.17, 4.82, 32.15], [0.37, 3.48, 32.95], [-0.08, 5.47, 30.67], [-1.17, 2.32, 30.6], [1.06, 8.09, 48.96], [0.39, 10.07, 48.93], [3.03, 8.75, 48.95], [2.38, 10.74, 47.14], [1.04, 8.09, 47.01], [1.05, 8.09, 44.93], [0.38, 10.08, 44.93], [3.03, 8.75, 44.93], [2.37, 10.74, 42.89], [1.05, 8.1, 42.89], [1.05, 8.1, 40.82], [0.39, 10.08, 40.82], [3.03, 8.76, 40.82], [2.37, 10.74, 38.76], [1.05, 8.1, 38.76], [1.05, 8.1, 36.69], [0.39, 10.08, 36.69], [3.03, 8.76, 36.69], [2.34, 10.77, 34.76], [1.28, 8.17, 34.62], [1.06, 8.1, 32.49], [0.43, 10.1, 32.41], [3.0, 8.84, 32.13], [2.2, 10.96, 30.76], [0.43, 7.85, 30.62], [2.37, 4.13, 48.96], [1.7, 6.11, 48.93], [4.34, 4.78, 48.95], [3.7, 6.77, 47.14], [2.36, 4.13, 47.01], [2.37, 4.13, 44.93], [1.7, 6.11, 44.93], [4.34, 4.79, 44.93], [3.69, 6.77, 42.89], [2.37, 4.13, 42.89], [2.37, 4.13, 40.82], [1.71, 6.11, 40.82], [4.34, 4.79, 40.82], [3.69, 6.77, 38.76], [2.37, 4.13, 38.76], [2.37, 4.13, 36.69], [1.71, 6.11, 36.69], [4.34, 4.79, 36.69], [3.59, 6.81, 34.74], [2.58, 4.34, 34.65], [2.38, 4.12, 32.59], [1.82, 6.14, 32.52], [4.38, 4.69, 32.25], [3.97, 6.81, 30.77], [1.95, 3.92, 30.6]], "relaxed_positions_A": [[1.05, 6.54, 7.04], [-0.57, 8.28, 7.12], [2.57, 4.67, 7.26], [0.33, 3.82, 8.05], [-3.5, 7.78, 8.82], [-1.34, 7.65, 8.96], [3.2, 5.61, 9.03], [5.35, 5.49, 9.27], [1.73, 2.57, 10.41], [-0.69, 8.62, 10.71], [2.25, 4.99, 10.8], [-2.39, 10.14, 11.9], [-5.78, 6.83, 11.93], [-3.85, 8.29, 13.03], [-0.91, 11.93, 13.08], [3.27, 5.88, 13.56], [-0.4, 8.79, 14.52], [1.76, 2.28, 14.78], [-0.29, 10.94, 14.82], [1.87, 4.44, 15.08], [-1.81, 7.34, 16.04], [-4.22, 7.91, 16.52], [-1.28, 11.55, 16.57], [0.66, 6.39, 17.67], [-2.73, 9.69, 17.7], [-0.8, 8.24, 18.79], [2.14, 4.6, 18.84], [-0.27, 10.65, 19.32], [-3.94, 7.74, 20.29], [-1.78, 7.64, 20.54], [2.76, 5.59, 20.58], [4.92, 5.48, 20.84], [1.24, 2.57, 21.8], [-1.17, 8.62, 22.28], [1.77, 4.98, 22.33], [-2.88, 10.14, 23.43], [-6.27, 6.83, 23.46], [-4.29, 8.24, 24.46], [-1.26, 11.72, 24.77], [2.94, 5.96, 24.82], [-0.74, 8.58, 26.54], [1.21, 2.33, 26.09], [-0.73, 10.75, 26.59], [1.38, 4.51, 26.33], [-2.59, 7.36, 28.27], [-5.0, 7.86, 27.82], [4.82, 4.79, 28.27], [2.7, 3.52, 28.53], [-5.54, 6.54, 7.04], [-0.57, 1.67, 7.12], [-4.02, 4.67, 7.26], [0.33, 10.43, 8.05], [3.08, 7.78, 8.82], [5.25, 7.65, 8.96], [-3.39, 5.61, 9.03], [-1.24, 5.49, 9.27], [1.73, 9.19, 10.41], [-0.69, 2.0, 10.71], [-4.34, 4.99, 10.8], [-2.39, 3.53, 11.9], [0.81, 6.83, 11.93], [2.74, 8.29, 13.03], [-0.91, 5.32, 13.08], [-3.32, 5.88, 13.56], [-0.4, 2.18, 14.52], [1.76, 8.89, 14.78], [-0.29, 4.33, 14.82], [1.87, 11.05, 15.08], [4.78, 7.34, 16.04], [2.37, 7.91, 16.52], [-1.28, 4.94, 16.57], [-5.93, 6.39, 17.67], [-2.73, 3.08, 17.7], [-0.8, 1.63, 18.79], [-4.45, 4.6, 18.84], [-0.27, 4.04, 19.32], [2.65, 7.74, 20.29], [4.81, 7.64, 20.54], [-3.83, 5.59, 20.58], [-1.67, 5.48, 20.84], [1.24, 9.19, 21.8], [-1.17, 2.01, 22.28], [-4.81, 4.98, 22.33], [-2.88, 3.53, 23.43], [0.32, 6.83, 23.46], [2.18, 8.35, 24.61], [-1.53, 5.46, 24.55], [-3.92, 5.84, 25.29], [-0.93, 2.31, 25.77], [1.44, 8.83, 26.54], [-0.81, 4.46, 26.22], [1.42, 10.99, 26.89], [4.57, 7.01, 27.04], [2.38, 7.85, 28.12], [-1.64, 5.01, 28.06], [-2.26, 2.68, 28.74], [-2.88, 6.8, 48.97], [-3.54, 8.78, 48.94], [-0.91, 7.45, 48.96], [-1.55, 9.44, 47.15], [-2.89, 6.8, 47.02], [-2.88, 6.8, 44.94], [-3.55, 8.78, 44.94], [-0.91, 7.46, 44.94], [-1.56, 9.44, 42.9], [-2.88, 6.8, 42.9], [-2.88, 6.8, 40.83], [-3.54, 8.78, 40.83], [-0.91, 7.46, 40.83], [-1.56, 9.44, 38.77], [-2.88, 6.8, 38.77], [-2.88, 6.8, 36.7], [-3.54, 8.78, 36.7], [-0.91, 7.46, 36.7], [-1.53, 9.49, 34.69], [-2.85, 6.52, 34.67], [-2.82, 6.82, 32.61], [-3.55, 8.78, 32.87], [-0.91, 7.5, 32.98], [-1.48, 9.31, 30.8], [-2.92, 7.2, 30.58], [-0.24, 12.09, 48.97], [5.68, 7.46, 48.94], [-4.86, 6.13, 48.96], [1.08, 1.51, 47.15], [-0.25, 12.09, 47.02], [-0.24, 12.09, 44.94], [5.67, 7.46, 44.94], [-4.86, 6.14, 44.94], [1.07, 1.51, 42.9], [-0.25, 12.09, 42.9], [-0.25, 12.09, 40.83], [5.68, 7.46, 40.83], [-4.86, 6.14, 40.83], [1.07, 1.51, 38.77], [-0.25, 12.09, 38.77], [-0.25, 12.09, 36.7], [5.68, 7.46, 36.7], [-4.86, 6.14, 36.7], [1.12, 1.47, 34.61], [-0.26, 11.87, 34.67], [-0.24, 12.1, 32.6], [5.51, 7.41, 32.93], [-4.81, 6.15, 32.78], [1.13, 1.5, 30.8], [0.08, 12.45, 30.65], [-1.56, 2.83, 48.97], [-2.23, 4.81, 48.94], [0.41, 3.49, 48.96], [-0.23, 5.48, 47.15], [-1.57, 2.83, 47.02], [-1.56, 2.83, 44.94], [-2.23, 4.81, 44.94], [0.41, 3.49, 44.94], [-0.25, 5.48, 42.9], [-1.56, 2.83, 42.9], [-1.56, 2.83, 40.83], [-2.22, 4.82, 40.83], [0.41, 3.49, 40.83], [-0.25, 5.48, 38.77], [-1.56, 2.83, 38.77], [-1.56, 2.83, 36.7], [-2.22, 4.82, 36.7], [0.41, 3.49, 36.7], [-0.32, 5.5, 34.72], [-1.85, 3.0, 34.61], [-1.58, 2.86, 32.55], [-2.16, 4.85, 32.15], [0.39, 3.51, 32.89], [-0.05, 5.49, 30.68], [-1.16, 2.36, 30.59], [1.08, 8.12, 48.97], [0.41, 10.1, 48.94], [3.05, 8.78, 48.96], [2.4, 10.77, 47.15], [1.06, 8.12, 47.02], [1.07, 8.12, 44.94], [0.4, 10.1, 44.94], [3.05, 8.78, 44.94], [2.39, 10.77, 42.9], [1.07, 8.12, 42.9], [1.07, 8.12, 40.83], [0.41, 10.11, 40.83], [3.05, 8.78, 40.83], [2.39, 10.77, 38.77], [1.07, 8.12, 38.77], [1.07, 8.12, 36.7], [0.41, 10.11, 36.7], [3.05, 8.78, 36.7], [2.36, 10.79, 34.79], [1.28, 8.18, 34.62], [1.1, 8.13, 32.49], [0.45, 10.13, 32.45], [3.02, 8.89, 32.14], [2.22, 11.03, 30.78], [0.45, 7.88, 30.62], [2.39, 4.15, 48.97], [1.73, 6.13, 48.94], [4.36, 4.81, 48.96], [3.72, 6.8, 47.15], [2.38, 4.15, 47.02], [2.39, 4.15, 44.94], [1.72, 6.13, 44.94], [4.36, 4.81, 44.94], [3.71, 6.8, 42.9], [2.39, 4.16, 42.9], [2.39, 4.16, 40.83], [1.73, 6.14, 40.83], [4.36, 4.82, 40.83], [3.71, 6.8, 38.77], [2.39, 4.16, 38.77], [2.39, 4.16, 36.7], [1.73, 6.14, 36.7], [4.36, 4.82, 36.7], [3.63, 6.82, 34.76], [2.55, 4.35, 34.65], [2.4, 4.15, 32.59], [1.89, 6.18, 32.49], [4.41, 4.72, 32.28], [4.0, 6.82, 30.82], [2.01, 3.95, 30.58]], "largest_force_eV_per_A": 0.052}, "notes_on_the_results": {"warnings": ["Ag₂SiS₃'s bare levels, and so the dipole, are those of its partly filled plane, and may be far from a real surface's. So may the line-up, where the crystals hardly bond."]}, "run_times": ["structure search with the learned potential PET-MAD and D3 (221 atoms): 834 s on 16 vCPUs (Intel Xeon).", "r²SCAN+rVV10 potentials and edges of a bulk crystal in our DFT code, 2 runs (5 to 24 atoms): 4 to 13 s each on 16 vCPUs (AMD EPYC).", "HSE06 band edges of a bulk crystal in our DFT code (24 atoms): 30 s on 60 vCPUs (AMD EPYC).", "HSE06 band edges of a bulk crystal in our DFT code (5 atoms): 7 s on 16 vCPUs (AMD EPYC).", "r²SCAN+rVV10 relaxation of a slab in our DFT code, 7 runs (96 to 221 atoms): 57 to 1,533 s each on 16 vCPUs (AMD EPYC).", "r²SCAN+rVV10 single point of a slab in our DFT code, 7 runs (96 to 221 atoms): 24 to 588 s each on 16 vCPUs (AMD EPYC, Intel Xeon)."]}